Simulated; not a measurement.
{"subject": "Segregation of Ge to the Σ5 (001) twist boundary of Cu (fcc)", "series": ["Guests at the Σ5 (001) twist boundary of Cu (fcc), in which the guest changes", "Ge at the grain boundaries of Cu (fcc), in which the boundary changes", "Ge at the Σ5 (001) twist boundary of fcc metals, in which the host changes"], "method": "Plane-wave PAW r²SCAN, at a cutoff of 450 eV, with no spin–orbit coupling, zero-point energy or entropy. The periodic cell has 150 sites and one guest for every 0.64 nm² of the boundary, 8.0 Å from its images. Its size is fixed, and its second boundary, whose atoms are held, is 14.6 Å away. The learned potential PET-MAD proposed forms at the boundary from 35 starts. r²SCAN relaxed 10 of those forms, mostly the likeliest to be lowest. The perfect crystal, in a cell of 108 sites, was searched likewise. The starts had the guest both on sites and in holes, and an atom that it replaces goes to the perfect crystal. The boundary has more symmetry than the whole cell, so some of the forms that were relaxed may be near copies. Only the lowest of any that match is listed. A guest beside a vacancy wasn't tried, and a large one may lie lower there. Relaxations ran to 0.015 eV/Å, looser than the program's default, on 6 k-points with a Gaussian smearing of 0.25 eV. Each energy is a single point on 33 k-points, at a smearing of 0.15 eV, with a search for lower electronic states, extrapolated to no smearing. In those the program solves a few k-points and interpolates to the rest, which isn't its default, and the search's trials take a coarser mesh. The other cells' meshes are about as dense. The other methods are such single points on r²SCAN's lowest structures, scaled to their own volume of Cu: PBEsol (360 eV, lengths × 0.9964) and RPBE (360 eV, lengths × 1.0269). Neighbours are an element's atoms up to 1.25 times as far as its nearest. A segregation energy is a form's energy less that of the guest's lowest form in the perfect crystal, so a negative one means that the boundary binds it. Whether the guest would dissolve or precipitate isn't tested.", "known_errors": "In our tests on 14 cases in metals, twice the area moved the lowest segregation energy by 0.04 eV on average (6% of the mean size, and at most 0.20 eV), and the change in the work of separation by 0.05 eV on average (5% of the mean size, and at most 0.39 eV). Harder searches on other potentials found a form over 0.05 eV lower, in the bulk or at the boundary, in none of 40 random cases, and on the faces in 1 of 40.", "lab_check": "This sort missed its lab check, of segregation energies in metals. Differences between guests' enthalpies in one metal were off by 0.43 eV, or 139% of their measured size. The median of three of our higher-energy boundaries stood for a polycrystal. Ours is the lowest site's energy at 0 K, while a measurement is made hot, and averages over many sites.", "clean_boundary": {"method": "r²SCAN", "crystal": "fcc", "sigma": 5, "disorientation_deg": 36.87, "energy_J_m2": 0.824, "excess_volume_A": 0.3, "work_of_separation_J_m2": 2.66, "roomiest_hole_radius_A": 1.87, "roomiest_hole_radius_in_the_bulk_A": 1.79, "repeat_in_coincidence_cells": 1, "found_by": "A search of 11,328 trials on interatomic potentials, ranked by the learned PET-MAD, varied the grains' slide, the boundary's number of atoms and its repeat, at the crystal's composition. r²SCAN relaxed the lowest candidates, and this is the lowest of those that ended soundly, or the simplest that ties with it. Another form lies within 3% of its energy."}, "in_the_perfect_crystal": [{"form": "in place of Cu", "r²SCAN": {"site_without_the_guest": {"neighbours": "12 Cu at a mean 2.53 Å", "Voronoi_volume_A3": 11.4}, "guest_to_neighbours_A": {"Cu": [2.55, 2.55, 2.55, 2.55, 2.55, 2.55, 2.55, 2.55, 2.55, 2.55, 2.55, 2.55]}, "guest_Voronoi_volume_A3": 11.8, "largest_move_of_the_host_A": 0.03, "guest_Bader_charge_e": -0.03}}], "at_the_boundary": [{"form": "in place of Cu, 1.1 Å from the plane", "r²SCAN": {"site_without_the_guest": {"neighbours": "10 Cu at a mean 2.50 Å", "Voronoi_volume_A3": 12.2}, "guest_to_neighbours_A": {"Cu": [2.36, 2.49, 2.49, 2.52, 2.53, 2.53, 2.56, 2.56, 2.6, 2.66]}, "guest_Voronoi_volume_A3": 12.6, "largest_move_of_the_host_A": 0.08, "guest_Bader_charge_e": -0.02, "segregation_energy_eV": -0.25}}, {"form": "in place of Cu, 0.9 Å from the plane (the roomiest site)", "r²SCAN": {"site_without_the_guest": {"neighbours": "12 Cu at a mean 2.62 Å", "Voronoi_volume_A3": 13.0}, "guest_to_neighbours_A": {"Cu": [2.62, 2.62, 2.62, 2.63, 2.63, 2.64, 2.64, 2.65, 2.65, 2.66, 2.66, 2.66]}, "guest_Voronoi_volume_A3": 13.3, "largest_move_of_the_host_A": 0.04, "guest_Bader_charge_e": -0.04, "segregation_energy_eV": -0.14}}, {"form": "in place of Cu, 2.9 Å from the plane (the tightest site)", "r²SCAN": {"site_without_the_guest": {"neighbours": "12 Cu at a mean 2.52 Å", "Voronoi_volume_A3": 11.3}, "guest_to_neighbours_A": {"Cu": [2.52, 2.52, 2.53, 2.53, 2.53, 2.54, 2.54, 2.54, 2.58, 2.58, 2.58, 2.58]}, "guest_Voronoi_volume_A3": 11.7, "largest_move_of_the_host_A": 0.06, "guest_Bader_charge_e": -0.03, "segregation_energy_eV": 0.04}}], "lowest_form": {"segregation_energy_eV": {"r²SCAN": -0.25, "PBEsol": -0.25, "RPBE": -0.21}, "agreement": "The methods agree on the sign. In r²SCAN, PBEsol and RPBE the boundary binds the guest. They span 0.04 eV, or 16% of the largest."}, "cohesion": {"method": "The cell is parted at the weakest cut that was found for the clean boundary (others may be as weak) by 13 Å of vacuum, with a dipole correction, and relaxed. The change in the work of separation is the guest's energy on the faces less that in its lowest form at the boundary (Rice and Wang's measure), so a positive one strengthens it and a negative one embrittles it. This is ideal brittle parting, with no plasticity, and it matters only as far as the guest gathers there. r²SCAN relaxed 2 of the potential's forms on the faces.", "lab_check": "This sort passed its lab check, of the sign of a guest's effect on cohesion in metals. Most of those measurements are loose, and the size of the change is unchecked.", "with_the_guest_in_its_lowest_form_on_or_just_under_either_face": {"form": "in place of Cu, 0.2 Å beyond the outermost plane of a face", "r²SCAN": {"site_without_the_guest": {"neighbours": "8 Cu at a mean 2.51 Å"}, "guest_to_neighbours_A": {"Cu": [2.51, 2.51, 2.51, 2.51, 2.62, 2.62, 2.62, 2.62]}, "largest_move_of_the_host_A": 0.07, "guest_Bader_charge_e": -0.09, "change_in_work_function_eV": 0.03, "segregation_energy_eV": -0.71}, "change_in_work_of_separation_eV_per_guest": {"r²SCAN": -0.47, "PBEsol": -0.41, "RPBE": -0.33}, "at_this_coverage": {"r²SCAN": {"J_m2": -0.12, "percent_of_the_clean_work": -4.4}}, "agreement": "The methods agree on the sign. In r²SCAN, PBEsol and RPBE it lowers the work of separation of the boundary. They span 0.14 eV, or 30% of the largest."}, "with_the_guest_left_where_that_cut_finds_it": "the same form"}, "structure": {"about": "The lowest form at the boundary, relaxed in r²SCAN, in Å, from the guest outwards. The boundary is normal to z.", "cell": [[5.654, 5.654, 0.0], [-5.654, 5.654, 0.0], [-2.822, -0.526, 27.417]], "atoms": "Ge 0.00 0.00 0.00; Cu 0.64 0.73 2.15; Cu -1.68 0.60 -1.74; Cu 1.18 -2.19 -0.02; Cu -2.21 -1.21 0.02; Cu -0.51 -1.69 -1.81; Cu -1.01 2.32 0.00; Cu 0.65 1.73 -1.77; Cu 1.79 -0.51 -1.76; Cu -0.51 -1.64 1.95; Cu 2.37 1.19 0.22; Cu -1.68 1.74 2.19; Cu -0.99 -3.37 0.00; Cu -3.36 1.18 0.22; Cu 0.06 0.03 -3.57; Cu -2.84 -0.44 2.17; Cu 2.84 -0.46 2.17; Cu 1.16 3.49 -0.02; Cu 3.49 -1.17 0.01; Cu 1.83 -2.76 2.17; Cu -1.06 0.07 3.90; Cu 1.84 2.91 2.15; Cu 1.17 -1.05 3.90; Cu -3.89 -0.52 -1.75; Cu -2.21 -1.10 -3.55; Cu -1.08 2.28 -3.56; Cu 1.20 -2.23 -3.56; Cu 0.66 -3.95 -1.76; Cu 2.88 2.82 -1.76; Cu 2.88 -2.82 -1.75; Cu 4.00 0.60 -1.75; Cu -0.51 3.99 -1.82; Cu 2.32 1.16 -3.57; Cu -0.50 4.03 1.94; Cu 0.06 2.38 3.90; Cu 2.31 1.22 3.95; Cu -1.67 -3.93 2.17; Cu -2.18 -2.16 3.90; Cu -3.33 1.15 -3.57; Cu -1.06 -3.37 -3.56; Cu 3.45 -1.09 -3.56; Cu 1.19 3.42 -3.56; Cu 0.05 -3.28 3.90; Cu -3.34 1.21 3.97; Cu -5.02 0.73 2.15; Cu -0.50 -1.67 -5.34; Cu -1.64 0.59 -5.35; Cu -5.65 0.00 -0.01; Cu 0.62 1.73 -5.35; Cu 1.76 -0.53 -5.35; Cu -2.18 3.49 3.91; Cu 0.62 0.65 5.70; Cu -0.50 -1.61 5.71; Cu 4.59 0.06 3.90; Cu -4.49 -1.05 3.90; Cu -1.63 1.78 5.70; Cu -2.77 -0.49 5.70; Cu 2.89 -0.49 5.70; Cu 1.75 -2.74 5.70; Cu 1.75 2.92 5.70; Cu -3.90 -0.54 -5.35; Cu 0.63 -3.93 -5.35; Cu -0.50 3.99 -5.34; Cu 2.89 -2.79 -5.35; Cu 2.89 2.86 -5.35; Cu 4.02 0.60 -5.35; Cu 5.72 0.04 -3.56; Cu -0.51 4.04 5.71; Cu -1.63 -3.87 5.69; Cu 0.06 0.03 -7.14; Cu -2.20 -1.10 -7.13; Cu -1.07 0.08 7.48; Cu 1.19 -2.22 -7.13; Cu -1.07 2.30 -7.13; Cu 2.32 1.17 -7.13; Cu -5.04 0.65 5.70; Cu 1.19 -1.05 7.48; Cu 0.06 2.34 7.49; Cu 2.32 1.21 7.47; Cu -1.07 -3.36 -7.13; Cu -3.33 1.17 -7.13; Cu 3.46 -1.10 -7.13; Cu 1.19 3.43 -7.13; Cu -2.20 -2.18 7.48; Cu 0.06 -3.31 7.49; Cu -3.33 1.21 7.47; Cu -2.20 3.47 7.48; Cu 4.58 0.08 7.48; Cu -4.46 -1.05 7.49; Cu -0.50 -1.66 -8.93; Cu -1.64 0.60 -8.93; Cu 1.77 -0.53 -8.93; Cu 0.63 1.74 -8.92; Cu 5.72 0.03 -7.14; Cu 0.63 0.64 9.27; Cu -0.50 -1.61 9.27; Cu -1.64 1.77 9.27; Cu -2.77 -0.49 9.26; Cu 2.88 -0.49 9.26; Cu -3.89 -0.53 -8.92; Cu 0.63 -3.91 -8.93; Cu 2.89 -2.79 -8.91; Cu -0.50 3.99 -8.93; Cu 2.89 2.87 -8.91; Cu 4.01 0.60 -8.92; Cu 1.76 -2.75 9.27; Cu -0.51 4.04 9.27; Cu -1.64 -3.88 9.27; Cu -3.89 -2.75 9.27; Cu -5.03 0.64 9.27; Cu 0.06 0.04 -10.67; Cu -2.21 -1.11 -10.73; Cu 1.22 -2.23 -10.73; Cu -1.10 2.31 -10.73; Cu 2.33 1.20 -10.73; Cu -1.09 0.06 11.06; Cu 1.22 -1.05 11.07; Cu 0.06 2.33 11.00; Cu -3.32 1.20 -10.73; Cu 3.44 -1.11 -10.73; Cu 1.22 3.43 -10.73; Cu 2.33 1.18 11.07; Cu -2.21 -2.16 11.07; Cu 0.06 -3.32 11.00; Cu -3.32 1.18 11.07; Cu -2.21 3.49 11.07; Cu 4.56 2.31 -10.73; Cu -4.44 -1.05 11.07; Cu 5.72 0.04 -10.66; Cu -1.09 -5.59 11.06; Cu -1.61 0.55 -12.46; Cu -0.44 -1.63 -12.46; Cu 0.56 1.72 -12.46; Cu 1.74 -0.45 -12.47; Cu 0.56 0.65 12.80; Cu -0.44 -1.65 12.80; Cu -1.61 1.83 12.79; Cu 0.56 -3.93 -12.46; Cu -0.44 4.02 -12.46; Cu 4.04 0.55 -12.46; Cu 1.74 -2.83 12.80; Cu 2.89 -2.79 -12.68; Cu -2.76 -0.49 13.02; Cu 2.89 2.87 -12.68; Cu 2.89 -0.49 13.02; Cu -0.44 4.00 12.80; Cu -1.61 -3.82 12.79; Cu 1.74 5.20 -12.47; Cu -3.92 -2.83 12.80; Cu -5.10 0.65 12.80"}, "run_times": ["relaxations with the learned potential PET-MAD, which propose the guest's sites, 3 runs (108 to 150 atoms): 117 to 190 s each on 16 vCPUs (AMD EPYC, Intel Xeon).", "r²SCAN relaxation, 4 runs (108 to 109 atoms): 84 to 166 s each on 8 vCPUs (AMD EPYC).", "r²SCAN single point, with a search for lower electronic states, in the DFT code, 11 runs (108 to 150 atoms): 354 to 1,585 s each on 16 vCPUs (AMD EPYC, AMD EPYC 9755, Intel Xeon).", "r²SCAN single point, with a search for lower electronic states, in the DFT code (108 atoms): 36 s on one H200.", "PBEsol stresses of the perfect crystal, for its lattice, in the DFT code (1 atoms): 4 s on 16 vCPUs (AMD EPYC).", "PBEsol single point, with a search for lower electronic states, in the DFT code, 2 runs (108 atoms): 317 to 319 s each on 8 vCPUs (AMD EPYC).", "RPBE stresses of the perfect crystal, for its lattice, in the DFT code (1 atoms): 5 s on 16 vCPUs (AMD EPYC).", "RPBE single point, with a search for lower electronic states, in the DFT code, 2 runs (108 atoms): 344 to 466 s each on 8 vCPUs (AMD EPYC).", "r²SCAN relaxation (150 atoms): 11 s on one H200.", "r²SCAN relaxation, 12 runs (150 atoms): 122 to 377 s each on 16 vCPUs (AMD EPYC, AMD EPYC 9755, Intel Xeon).", "PBEsol single point, with a search for lower electronic states, in the DFT code, 2 runs (150 atoms): 25 to 31 s each on one H100.", "PBEsol single point, with a search for lower electronic states, in the DFT code (150 atoms): 820 s on 16 vCPUs (AMD EPYC).", "RPBE single point, with a search for lower electronic states, in the DFT code, 2 runs (150 atoms): 26 to 34 s each on one H100.", "RPBE single point, with a search for lower electronic states, in the DFT code (150 atoms): 862 s on 16 vCPUs (AMD EPYC).", "r²SCAN relaxation, 3 runs (150 to 151 atoms): 12 to 13 s each on one H100.", "r²SCAN single point, with a search for lower electronic states, in the DFT code (150 atoms): 66 s on one H100.", "PBEsol single point, with a search for lower electronic states, in the DFT code (150 atoms): 29 s on one H200.", "RPBE single point, with a search for lower electronic states, in the DFT code (150 atoms): 31 s on one H200."]}